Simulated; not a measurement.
{"property": "ideal shear strength", "host": "GeTe", "host_structure": "polar rhombohedral", "load": "shear on (1 0 -1 1) along [-1 2 -1 0]", "series": ["Ideal strengths of polar rhombohedral GeTe", "The ideal strength of polar rhombohedral crystals in shear on (1 0 -1 1) along [-1 2 -1 0]"], "definition": "The crystal's (1 0 -1 1) planes, whose normal is z, are sheared evenly towards [-1 2 -1 0], which is x, with its atoms and the other five stresses relaxed. The ideal strength is the first peak of the true stress against the engineering strain, along a path that keeps the cell's periodicity and the symmetry that the load leaves. It is an upper bound for a crystal with no defects, and real ones usually fail far below it.", "method": "r²SCAN, PBEsol and RPBE each relaxed the crystal and followed its own path, in VASP 6.6.1 (a patched build), in a cell of 2 atoms with 5,832 k-points and Gaussian smearing of 0.1 eV. All values are from plane waves to 600 eV and the PAW datasets Ge_d_GW and Te (but Te_GW in HSE06). Stresses were corrected for the basis's Pulay stress. An optimiser of ours relaxed whatever the load's symmetry leaves free, until what was left should change the stress by about 1% or 0.02 GPa, though a point, even the peak, can be some 6% high where the crystal is about to give way. The highest point was then nudged, within that symmetry, and relaxed again more tightly. A fall of under 2% or 0.03 GPa isn't counted as a peak. The peak is the highest calculated point, so its strain can be off by half a step, and its stress can be about 2% low. HSE06 is a single point at r²SCAN's peak, on 125 k-points. Its stress is the slope of its energy along that path, with r²SCAN's change to the finer mesh added, so it only estimates its own peak. The runs had no spin, and at the highest stress a start from parallel moments found no lower state. r²SCAN's path was tested near its highest stress, and further back if it was unstable there. The test took the phonons by finite displacements (Phonopy), at the 16 wavevectors of a supercell of 32 atoms with 36 k-points, and long waves in every direction from the elastic constants under that stress. It misses instabilities at other wavevectors, and any that has healed by that strain. Wavevectors are in the conventional cell's reciprocal vectors. Gaps are those on the k-mesh. There is no spin–orbit coupling, zero-point motion or temperature.", "known_errors": "On the cases calculated so far, the main method missed its check against published measurements, most of them taken from abstracts or at second hand: a crystal's lowest limit in shear differed from the stress at an indenter's first pop-in by 38% (1.9 GPa) at the median of 22 crystals, and was the higher in 12, and the order was right in 83% of the pairs whose measurements differ by over 30%. In a sample of cases, a finer k-mesh with less smearing moved most peaks by under 1%, but several metals' by up to 7%. Where a curve pauses, the mesh can also decide whether that pause counts as the first peak, and so change the value severalfold. Single points in a second code, our DFT code, on the same structures gave most peak stresses within 2%, and all over 1 GPa within 6%. Where PBEsol's peak was estimated in the same way as HSE06's, as a test, it missed that functional's own by 1% at the median, but by over 10% in a few cases.", "doubts": ["Some of these results are doubtful; see the notes after them."], "peak_stress_GPa": {"r2SCAN": 2.04, "PBEsol": 1.59, "RPBE": 1.9, "HSE06": 2.49}, "agreement": "The methods span 0.9 GPa, or 45% of their mean size.", "strain_at_the_peak_percent": {"r2SCAN": 5.7, "PBEsol": 3.5, "RPBE": 7.0}, "how_the_path_ends": {"r2SCAN": "The stress falls steeply or the crystal gives way between the peak and a strain of 6.1%.", "PBEsol": "The stress falls steeply or the crystal gives way between the peak and a strain of 3.9%. It then rises again, to at least 2.59 GPa at a strain of 10.5%.", "RPBE": "The stress passes through a smooth peak."}, "earlier_instability": "In r²SCAN no tested phonon or long wave is clearly unstable at a strain of 5.2%, where the stress is 97% of its highest.", "peak_stress_over_modulus_under_this_load_r2SCAN": 0.053, "unstrained_crystal": {"space_group": "R3m (160)", "conventional_cell_to_which_the_indices_refer": {"r2SCAN": {"a_ang": 4.19, "c_ang": 11.051, "gamma": 120.0}, "PBEsol": {"a_ang": 4.164, "c_ang": 10.444, "gamma": 120.0}, "RPBE": {"a_ang": 4.261, "c_ang": 11.35, "gamma": 120.0}}, "modulus_under_this_load_from_the_elastic_constants_r2SCAN_GPa": 39, "the_same_from_a_parabola_through_the_path's_first_three_points_r2SCAN_GPa": 39, "structure_r2SCAN": {"cell_ang": [[0.0, 2.745, 3.447], [2.095, 3.877, 0.0], [-2.095, 3.877, 0.0]], "atoms_ang": ["Ge 0.000 2.436 0.800", "Te 0.000 8.063 2.648"]}}, "path_r2SCAN": {"columns": ["strain_percent", "stress_GPa", "energy_meV_per_atom", "volume_change_percent", "strain_along_z_percent", "the_Ge–Te_bond_that_stretches_most_ang", "gap_eV"], "rows": ["0.0 | 0.0 | 0.0 | 0.0 | 0.0 | 2.817 | 0.59", "1.4 | 0.55 | 0.7 | 0.0 | 0.0 | 2.828 | 0.45", "2.4 | 0.95 | 2.0 | 0.0 | 0.0 | 2.838 | 0.35", "3.0 | 1.15 | 3.0 | 0.0 | 0.1 | 2.843 | 0.3", "3.5 | 1.35 | 4.2 | 0.0 | 0.1 | 2.847 | 0.25", "4.4 | 1.66 | 6.4 | 0.3 | 0.1 | 2.856 | 0.18", "5.2 | 1.97 | 9.3 | 0.4 | 0.2 | 2.861 | 0.1", "5.7 | 2.04 | 10.6 | 0.3 | -0.3 | 2.9 | 0.1"]}, "tests_of_stability_r2SCAN": {"columns": ["strain_percent", "lowest_phonon", "stiffness_of_the_softest_long_wave_GPa"], "rows": ["5.2 | 1.48 THz at q = (0, 0.25, -1) | 3.1"]}, "path_PBEsol_strain_percent_and_stress_GPa": "0.0 0.0; 1.4 0.67; 2.4 1.16; 3.0 1.41; 3.5 1.59; 3.9 0.93", "path_RPBE_strain_percent_and_stress_GPa": "0.0 0.0; 1.4 0.44; 3.5 1.09; 5.2 1.57; 6.1 1.77; 7.0 1.9; 7.4 1.88", "at_the_highest_stress_r2SCAN": {"space_group": "P1 (1)", "stresses_xx_yy_zz_yz_xz_xy_GPa_tension_positive": [-0.01, 0.0, -0.01, -0.02, 2.04, -0.01], "bonds_in_the_cell_with_their_lengths_unstrained_and_here_ang": ["1 Ge–Te: 2.82 to 2.90", "1 Ge–Te: 3.30 to 3.35", "1 Ge–Te: 3.30 to 3.30", "1 Ge–Te: 2.82 to 2.80", "1 Ge–Te: 3.30 to 3.27", "1 Ge–Te: 2.82 to 2.77"], "structure": {"cell_ang": [[0.068, 2.738, 3.438], [1.919, 3.892, 0.0], [-2.281, 3.892, 0.0]], "atoms_ang": ["Ge -0.046 2.434 0.816", "Te -0.249 8.087 2.621"]}}, "gaps_there_on_HSE06's_mesh_eV": {"HSE06": 0.49, "r2SCAN": 0.32}, "notes_on_the_results": {"doubts": ["HSE06's estimate is rough, since on its coarser k-mesh the same estimate of r²SCAN's own stress is 18% off.", "The functionals peak at very different strains, so they may not fail in the same way."]}, "run_times": ["r²SCAN relaxation of the crystal, in VASP (2 atoms): 570 s on 16 vCPUs (AMD EPYC).", "r²SCAN relaxations along the path, in VASP, 5 runs (2 atoms): 1,423 to 6,460 s each on 16 vCPUs (AMD EPYC, Intel Xeon).", "r²SCAN single point at the peak, and a trial of moments, in VASP (2 atoms): 1,894 s on 16 vCPUs (AMD EPYC).", "HSE06 single point at the peak, in VASP (2 atoms): 278 s on 32 vCPUs (AMD EPYC).", "r²SCAN single point at the peak, in VASP (2 atoms): 24 s on 16 vCPUs (AMD EPYC).", "r²SCAN phonons and stiffness of the unstrained crystal, in VASP (32 atoms): 3,924 s on 32 vCPUs (AMD EPYC).", "r²SCAN phonons and stiffness of the strained crystal, in VASP (32 atoms): 10,049 s on 32 vCPUs (AMD EPYC).", "PBEsol relaxation of the crystal, in VASP (2 atoms): 159 s on 16 vCPUs (AMD EPYC).", "PBEsol relaxations along the path, in VASP, 17 runs (2 atoms): 833 to 3,720 s each on 16 vCPUs (AMD EPYC).", "RPBE relaxation of the crystal, in VASP (2 atoms): 196 s on 16 vCPUs (AMD EPYC).", "RPBE relaxations along the path, in VASP, 5 runs (2 atoms): 1,359 to 2,118 s each on 16 vCPUs (AMD EPYC)."]}